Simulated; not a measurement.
{"series": "Competing phases: perovskite SrTiO₃ with 4 Ca for Sr and 4 M for Ti in 8 formula units, with its cations in a quasi-random order, stress-free", "what_changes": "M", "about": "These values are gathered from the members' own records, and the series may have further members that aren't given here. A pair of members is compared in the methods that have both. The methods disagree on it if two put it in opposite orders, each by more than any stated margin, and it's otherwise too close to tell if one is within that margin. Signs are counted likewise. A percentage is null where the mean size is within the margin. Agreement between methods doesn't show that they're right.", "quantities": [{"quantity": "its energy over the compounds into which it could split, in meV per formula unit", "methods_and_checks": ["DFT in VASP at 0 K, in small ordered cells, from structures that the learned potential PET-MAD proposed. Each functional has its own relaxations, but for HSE06, which is on the r²SCAN+rVV10 structures. For such cells it has no check against measurements. A doped cell is one arrangement in one shape of cell, either of which can decide the sign of a change."], "members": [{"member": "Hf", "note": "As the cell repeats, its added Ca and Hf atoms form an endless network of sites under 4 Å apart. ", "r²SCAN+rVV10": 145.0, "PBEsol": 135.1, "LDA": 150.0, "HSE06": 137.4}, {"member": "Zr", "note": "As the cell repeats, its added Ca and Zr atoms form an endless network of sites under 4 Å apart. ", "r²SCAN+rVV10": 157.4, "PBEsol": 140.4, "LDA": 157.6, "HSE06": 144.4}], "agreement": {"margin": 1.5, "all methods": {"on_each_member's_sign": {"agree": 2, "disagree": 0}, "on_each_pair's_order": {"agree": 1, "disagree": 0}}, "PBEsol against r²SCAN+rVV10": {"on_each_member's_sign": {"agree": 2, "disagree": 0}, "on_each_pair's_order": {"agree": 1, "disagree": 0}, "mean_difference": -13.5, "mean_absolute_difference_as_percent_of_the_mean_size": 8.9, "mean_absolute_difference_in_changes_between_members_as_percent_of_their_mean_size": 57.3}, "LDA against r²SCAN+rVV10": {"on_each_member's_sign": {"agree": 2, "disagree": 0}, "on_each_pair's_order": {"agree": 1, "disagree": 0}, "mean_difference": 2.6, "mean_absolute_difference_as_percent_of_the_mean_size": 1.7, "mean_absolute_difference_in_changes_between_members_as_percent_of_their_mean_size": 38.7}, "HSE06 against r²SCAN+rVV10": {"on_each_member's_sign": {"agree": 2, "disagree": 0}, "on_each_pair's_order": {"agree": 1, "disagree": 0}, "mean_difference": -10.3, "mean_absolute_difference_as_percent_of_the_mean_size": 6.8, "mean_absolute_difference_in_changes_between_members_as_percent_of_their_mean_size": 43.5}}}]}